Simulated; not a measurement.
{"material": "Ibam V₆Si₅(010) on P6₃mc AlN(10-10)", "family": "metals on semiconductors and insulators", "design": {"substrate": "AlN", "film": "V6Si5", "fit": 1}, "method": "One abrupt interface between two stoichiometric slabs in vacuum, at 0 K, with the film strained to the substrate. Indices are on the axes of each space group's standard setting. Each crystal was relaxed beforehand in r²SCAN+rVV10 in VASP. The learned potential PET-MAD ranked its faces and endings, and with D3 chose the arrangement, and but for magnetic metals and some other magnets set the film's thinning and inner displacements and each slab's far face, which DFT holds as they are. r²SCAN+rVV10 in our DFT code (PAW, 480 eV, dipole correction) relaxed up to 6 Å on each side of the interface, and the same atoms of each slab alone, for up to three pairs of endings. The values are those of the pair with the highest work of separation less the cost of its two cuts, which is the potential's less what the bare slabs gain in DFT. Band edges are those of the unstrained bulk crystals in HSE06, plus any spin–orbit shift from r²SCAN in VASP, lined up by the atoms' potentials in each slab's middle, and followed to the interface along any field there.", "check_against_measurements": {"summary": "The barriers were compared with published measurements on 249 pairs, whatever face was measured and with a pair's two barriers related by its measured gap, and were 0.45 eV off for electrons and 0.53 for holes (root mean square), with the largest misses on wide gaps. Their differences between two substrates under one metal beat predicting none, though for electrons only narrowly without the gaps of over 5 eV, but those between two metals on one substrate didn't: they were 0.44 eV off against 0.38, though 70% of those measured at 0.2 eV or more had the right sign. The works were compared with those of 62 pairs, mostly from liquid drops on ceramics or glass and then raised by 28% (the median by which the solid metals' calculated surface energies exceed their liquids' measured surface tensions), and were 0.76 J/m² too high on average, most of all on nitrides, SiC and diamond, and their differences were worse than predicting none (1.04 against 0.54 J/m²). The dipole is unchecked. Where two metals' barriers were calculated to differ by 0.65 eV or more, the measured difference was typically a third of that, so a ranking of metals is the calculation's, and may not hold in real contacts. The 25 electron barriers that were calculated at 0.6 eV or less, with 1.5 eV or more for holes, were 0.5 eV too low on average. About a fifth of the library was added after this comparison: most of its magnets, ordered alloys and semimetals, every crystal of over 24 atoms, and those with Pr, Nd or a noble gas. Eleven electron barriers with those metals, seven of them Cr's, were then 0.77 eV off, or 0.43 without Cr on BN, which was 2.2 eV too low. Three more were stopped unfinished.", "properties": {"electron barrier": {"bar": "missed, with an error in a change of substrate of 0.63 eV, against a bar of 0.40 and 1.31 for predicting no change", "least_change_taken_as_resolved": "0.65 eV"}, "hole barrier": {"bar": "missed, with an error in a change of substrate of 0.80 eV, against a bar of 0.40 and 1.71 for predicting no change", "least_change_taken_as_resolved": "0.8 eV"}}, "failed": {"a barrier's change between two metals on one substrate": "an error of 0.44 eV, against a bar of 0.40 and 0.38 for predicting no change", "work of separation": "an error in a change of 1.04 J/m², against a bar of 0.45 and 0.54 for predicting no change"}}, "known_limit": "Against measurements of liquid metals on crystals with a gap, this method's works of separation did worse than predicting no change. They are those of ideal, clean faces, and can be many times the measured ones, above all on diamond, SiC and nitrides.", "warnings": ["Nothing tests how far the two crystals would react in time, or whether this interface could be grown. Other faces, endings or oxygen contents can give very different values."], "substrate": {"formula": "AlN", "space_group": "P6_3mc", "lattice_lengths_A": [3.102, 3.102, 4.972], "face": "(10-10)", "cells_in_the_ending": 1, "outer_planes_before_relaxing": "AlN, AlN at 0.9 Å, AlN at 2.7 Å", "on_the_relaxed_bare_face": "each element's outermost atom lies at a depth of 0.0 Å for N and 0.2 Å for Al", "hse06_gap_eV": 5.64, "r2scan_rvv10_gap_without_spin_orbit_coupling_eV": 4.88, "spin_orbit_coupling_included": false, "bare_ionisation_energy_eV": 6.85, "bare_electron_affinity_eV": 1.21}, "film": {"formula": "V6Si5", "space_group": "Ibam", "lattice_lengths_A": [7.438, 15.801, 4.793], "face": "(010)", "cells_in_the_ending": 1, "outer_planes_before_relaxing": "Si, V₂Si₂ at 1.0 Å, V₂ at 2.3 Å, V₂ at 3.0 Å (the cut goes through a plane of Si₂, and leaves it partly filled, with Si)", "on_the_relaxed_bare_face": "each element's outermost atom lies at a depth of 0.0 Å for Si and 0.6 Å for V", "note": "The lattice lengths are the unstrained crystal's, and the bare levels the strained film's.", "bare_work_function_eV": 4.74}, "fit": "2 cells of V₆Si₅(010) on 5 of AlN(10-10), with [001] along [0001], in 77.1 Å² and 228 atoms; the film is strained by +4.2% and +3.7% in the plane and −2.1% along its normal", "values": {"electron_barrier_eV": 2.52, "hole_barrier_eV": 3.12, "work_of_separation_J_per_m2": 2.36, "shortest_distance_across_A": 1.83, "interface_dipole_eV": 1.01}, "standard_errors": {}, "definitions": {"electron_barrier_eV": "The substrate's conduction edge less the Fermi level.", "hole_barrier_eV": "The Fermi level less the substrate's valence edge.", "work_of_separation_J_per_m2": "The energy to part the interface into two relaxed slabs, with the film still strained.", "shortest_distance_across_A": "The shortest distance between an atom of the substrate and one of the film.", "interface_dipole_eV": "How far joining raises the film's levels against the substrate's, from where a common vacuum level puts them."}, "search": ["the learned potential PET-MAD, with D3's dispersion, relaxed 30 placings of 3 pairs of endings, and has a work of separation of 2.53 J/m² for this one", "AlN ends, before relaxing and in one cell of its face, in AlN, AlN at 0.9 Å, AlN at 2.7 Å", "V₆Si₅ ends, before relaxing and in one cell of its face, in Si, V₂Si₂ at 1.0 Å, V₂ at 2.3 Å, V₂ at 3.0 Å (the cut goes through a plane of Si₂, and leaves it partly filled, with Si)"], "other_endings": ["in the same DFT with V₆Si₅ ending in V₂Si₂, V₂ at 1.3 Å, V₂ at 2.0 Å, Si₂ at 2.4 Å, which ranks 0.30 J/m² behind: electron barrier 2.25 eV, hole barrier 3.40 eV, dipole +0.98 eV and work of separation 1.98 J/m², with a bare work function of 4.44 eV for V₆Si₅ and Si–N nearest across (its joined cell's furthest atom, of V, moved 1.06 Å)", "in the same DFT with V₆Si₅ ending in Si₂, V₂Si₂ at 1.0 Å, V₂ at 2.3 Å, V₂ at 3.0 Å, which ranks 0.41 J/m² behind: electron barrier 2.54 eV, hole barrier 3.10 eV, dipole +1.16 eV and work of separation 1.86 J/m², with a bare work function of 4.91 eV for V₆Si₅ and Si–N nearest across (its joined cell's furthest atom, of Si, moved 0.79 Å)"], "bonding": "shortest distance across 1.83 Å (Si–N, the film's atom first); contacts within 1.17 times their covalent radii and 0.7 Å of both atoms' shortest: Si–N 3.9 per nm² at 1.83–1.87 Å, V–N 2.6 per nm² at 2.06–2.16 Å, Si–Al 2.6 per nm² at 2.49–2.59 Å, V–Al 5.2 per nm² at 2.65–3.13 Å", "structure": {"cell_A": [[0.0, 4.972, 0.0], [-15.508, 0.0, 0.0], [0.0, 0.0, 48.0]], "symbols": "Al N Al N Al N Al N Al N Al N Al N Al N Al N Al N Al N Al N Al N Al N Al N Al N Al N Al N Al N Al N Al N Al N Al N Al N Al N Al N Al N Al N Al N Al N Al N Al N Al N Al N Al N Al N Al N Al N Al N Al N Al N Al N Al N Al N Al N Al N Al N Al N Al N Al N Al N Al N Al N Al N Al N Al N Al N Al N Al N Al N Al N Al N Al N Al N Al N Al N Al N Al N Al N Al N Si Si Si V V V V V V Si Si Si Si V V V V V V Si Si Si Si Si Si V V V V V V Si Si Si Si V V V V V V Si Si Si Si Si Si V V V V V V Si Si Si Si V V V V V V Si Si Si Si Si Si V V V V V V Si Si Si Si V V V V V V Si Si Si", "substrate_atoms": 140, "positions_from_the_learned_potential_A": [[-9.31, 4.84, 7.61], [-9.31, 3.09, 7.42], [-10.86, 2.5, 8.18], [-10.86, 0.6, 8.24], [-10.86, 4.95, 10.09], [-10.86, 3.06, 10.05], [-12.41, 2.49, 10.94], [-12.41, 0.59, 10.94], [-9.3, 4.96, 12.74], [-9.3, 3.07, 12.74], [-10.86, 2.48, 13.63], [-10.86, 0.58, 13.63], [-10.86, 4.96, 15.42], [-10.86, 3.07, 15.42], [-12.41, 2.48, 16.32], [-12.41, 0.58, 16.32], [-9.3, 4.96, 18.11], [-9.3, 3.07, 18.11], [-10.86, 2.48, 19.0], [-10.86, 0.58, 19.0], [-10.85, 4.96, 20.78], [-10.84, 3.07, 20.79], [-12.41, 2.47, 21.62], [-12.4, 0.59, 21.69], [-9.34, 0.0, 23.48], [-9.33, 3.08, 23.5], [-10.93, 2.53, 24.31], [-10.89, 0.63, 24.38], [-6.21, 4.84, 7.61], [-6.2, 3.09, 7.42], [-7.75, 2.5, 8.18], [-7.76, 0.6, 8.24], [-7.76, 4.95, 10.09], [-7.76, 3.06, 10.05], [-9.31, 2.49, 10.94], [-9.31, 0.59, 10.94], [-6.2, 4.96, 12.74], [-6.2, 3.07, 12.74], [-7.75, 2.48, 13.63], [-7.75, 0.58, 13.63], [-7.75, 4.96, 15.42], [-7.75, 3.07, 15.42], [-9.3, 2.48, 16.32], [-9.3, 0.58, 16.32], [-6.2, 4.96, 18.11], [-6.2, 3.07, 18.11], [-7.75, 2.48, 19.0], [-7.75, 0.58, 19.0], [-7.76, 4.96, 20.78], [-7.76, 3.07, 20.8], [-9.3, 2.47, 21.68], [-9.31, 0.58, 21.71], [-6.23, 4.94, 23.46], [-6.27, 3.06, 23.52], [-7.81, 2.51, 24.5], [-7.78, 0.59, 24.4], [-3.1, 4.84, 7.61], [-3.1, 3.09, 7.42], [-4.65, 2.5, 8.18], [-4.65, 0.6, 8.24], [-4.65, 4.95, 10.09], [-4.65, 3.06, 10.05], [-6.2, 2.49, 10.94], [-6.2, 0.59, 10.94], [-3.1, 4.96, 12.74], [-3.1, 3.07, 12.74], [-4.65, 2.48, 13.63], [-4.65, 0.58, 13.63], [-4.65, 4.96, 15.42], [-4.65, 3.07, 15.42], [-6.2, 2.48, 16.32], [-6.2, 0.58, 16.32], [-3.1, 4.96, 18.11], [-3.1, 3.07, 18.11], [-4.65, 2.48, 19.0], [-4.65, 0.58, 19.0], [-4.65, 4.96, 20.8], [-4.66, 3.06, 20.83], [-6.23, 2.47, 21.69], [-6.22, 0.57, 21.69], [-3.09, 4.95, 23.53], [-3.08, 3.05, 23.54], [-4.67, 2.44, 24.32], [-4.71, 0.57, 24.33], [-0.0, 4.84, 7.61], [-0.0, 3.09, 7.42], [-1.55, 2.5, 8.18], [-1.55, 0.6, 8.24], [-1.55, 4.95, 10.09], [-1.55, 3.06, 10.05], [-3.1, 2.49, 10.94], [-3.1, 0.59, 10.94], [-0.0, 4.96, 12.74], [-0.0, 3.07, 12.74], [-1.55, 2.48, 13.63], [-1.55, 0.58, 13.63], [-1.55, 4.96, 15.42], [-1.55, 3.07, 15.42], [-3.1, 2.48, 16.32], [-3.1, 0.58, 16.32], [-0.0, 4.96, 18.11], [-0.0, 3.07, 18.11], [-1.55, 2.48, 19.0], [-1.55, 0.58, 19.0], [-1.55, 4.96, 20.78], [-1.55, 3.06, 20.81], [-3.1, 2.46, 21.69], [-3.09, 0.57, 21.73], [-15.42, 4.96, 23.38], [-15.46, 3.06, 23.47], [-1.48, 2.44, 24.4], [-1.42, 0.54, 24.3], [-12.41, 4.84, 7.61], [-12.41, 3.09, 7.42], [-13.96, 2.5, 8.18], [-13.96, 0.6, 8.24], [-13.96, 4.95, 10.09], [-13.96, 3.06, 10.05], [-0.0, 2.49, 10.94], [-0.0, 0.59, 10.94], [-12.41, 4.96, 12.74], [-12.41, 3.07, 12.74], [-13.96, 2.48, 13.63], [-13.96, 0.58, 13.63], [-13.96, 4.96, 15.42], [-13.96, 3.07, 15.42], [-15.51, 2.48, 16.32], [-15.51, 0.58, 16.32], [-12.41, 4.96, 18.11], [-12.41, 3.07, 18.11], [-13.96, 2.48, 19.0], [-13.96, 0.58, 19.0], [-13.94, 4.96, 20.76], [-13.96, 3.07, 20.78], [-15.5, 2.47, 21.65], [-15.48, 0.58, 21.64], [-12.41, 0.01, 23.47], [-12.43, 3.1, 23.38], [-13.92, 2.5, 24.35], [-13.94, 0.62, 24.39], [-0.12, 1.99, 40.58], [-4.88, 0.39, 40.19], [-3.13, 3.6, 40.18], [-2.37, 1.14, 40.04], [-5.64, 2.84, 40.04], [-1.1, 3.23, 38.66], [-6.89, 0.74, 38.66], [-4.0, 1.99, 38.24], [-4.0, 4.47, 38.02], [-6.27, 3.21, 37.75], [-1.73, 0.77, 37.75], [-5.55, 0.78, 36.57], [-2.45, 3.19, 36.57], [-7.88, 1.99, 36.29], [-7.88, 4.47, 36.28], [-3.12, 0.75, 35.48], [-4.87, 3.24, 35.48], [-2.03, 3.23, 34.26], [-5.96, 0.75, 34.25], [-7.2, 3.21, 34.3], [-0.8, 0.77, 34.3], [-4.0, 4.48, 33.29], [-4.0, 1.99, 33.29], [-0.8, 3.25, 32.28], [-7.2, 0.73, 32.28], [-5.96, 3.24, 32.32], [-2.03, 0.75, 32.32], [-4.91, 0.76, 31.09], [-3.12, 3.22, 31.12], [-0.08, 4.46, 30.31], [-0.1, 1.98, 30.3], [-2.42, 0.68, 30.03], [-5.6, 3.23, 30.0], [-1.69, 3.25, 28.84], [-6.31, 0.77, 28.73], [-4.04, 4.45, 28.53], [-3.99, 1.95, 28.62], [-7.2, 3.32, 27.88], [-0.8, 0.81, 28.04], [-5.11, 0.54, 26.36], [-2.72, 3.28, 26.66], [-2.81, 0.84, 26.71], [-5.14, 3.02, 26.69], [-7.97, 4.81, 26.03], [-7.88, 1.99, 40.58], [-12.63, 0.39, 40.19], [-10.88, 3.6, 40.18], [-10.13, 1.14, 40.04], [-13.39, 2.84, 40.04], [-8.86, 3.23, 38.66], [-14.64, 0.74, 38.66], [-11.76, 1.99, 38.24], [-11.76, 4.47, 38.02], [-14.03, 3.21, 37.75], [-9.48, 0.77, 37.75], [-13.3, 0.78, 36.57], [-10.21, 3.19, 36.57], [-0.13, 1.99, 36.29], [-0.12, 4.47, 36.28], [-10.88, 0.75, 35.48], [-12.63, 3.24, 35.48], [-9.79, 3.23, 34.26], [-13.72, 0.75, 34.25], [-14.96, 3.21, 34.3], [-8.55, 0.77, 34.3], [-11.75, 4.48, 33.29], [-11.75, 1.99, 33.29], [-8.55, 3.25, 32.28], [-14.96, 0.73, 32.28], [-13.71, 3.24, 32.32], [-9.79, 0.75, 32.32], [-12.65, 0.75, 31.13], [-10.9, 3.22, 31.14], [-7.86, 4.5, 30.29], [-7.88, 1.98, 30.3], [-10.25, 0.72, 30.01], [-13.29, 3.22, 29.95], [-9.56, 3.28, 28.97], [-13.94, 0.73, 28.85], [-11.74, 4.47, 28.33], [-11.73, 1.92, 28.38], [-14.65, 3.29, 27.8], [-8.94, 0.92, 27.94], [-13.87, 0.47, 26.39], [-9.88, 3.18, 26.66], [-10.77, 0.64, 26.23], [-12.48, 3.12, 26.41], [-0.87, 4.65, 25.87]], "relaxed_positions_A": [[-9.31, 4.84, 7.61], [-9.31, 3.09, 7.42], [-10.86, 2.5, 8.18], [-10.86, 0.6, 8.24], [-10.86, 4.95, 10.09], [-10.86, 3.06, 10.05], [-12.41, 2.49, 10.94], [-12.41, 0.59, 10.94], [-9.3, 4.96, 12.74], [-9.3, 3.07, 12.74], [-10.86, 2.48, 13.63], [-10.86, 0.58, 13.63], [-10.86, 4.96, 15.42], [-10.86, 3.07, 15.42], [-12.41, 2.48, 16.32], [-12.41, 0.58, 16.32], [-9.3, 4.96, 18.11], [-9.3, 3.07, 18.11], [-10.86, 2.48, 19.0], [-10.86, 0.58, 19.0], [-10.86, 4.96, 20.79], [-10.85, 3.07, 20.77], [-12.4, 2.48, 21.65], [-12.4, 0.59, 21.7], [-9.34, -0.02, 23.47], [-9.31, 3.07, 23.42], [-10.86, 2.55, 24.36], [-10.87, 0.64, 24.39], [-6.21, 4.84, 7.61], [-6.2, 3.09, 7.42], [-7.75, 2.5, 8.18], [-7.76, 0.6, 8.24], [-7.76, 4.95, 10.09], [-7.76, 3.06, 10.05], [-9.31, 2.49, 10.94], [-9.31, 0.59, 10.94], [-6.2, 4.96, 12.74], [-6.2, 3.07, 12.74], [-7.75, 2.48, 13.63], [-7.75, 0.58, 13.63], [-7.75, 4.96, 15.42], [-7.75, 3.07, 15.42], [-9.3, 2.48, 16.32], [-9.3, 0.58, 16.32], [-6.2, 4.96, 18.11], [-6.2, 3.07, 18.11], [-7.75, 2.48, 19.0], [-7.75, 0.58, 19.0], [-7.76, 4.96, 20.8], [-7.75, 3.06, 20.79], [-9.3, 2.47, 21.66], [-9.31, 0.58, 21.69], [-6.23, 4.94, 23.52], [-6.28, 3.06, 23.53], [-7.85, 2.49, 24.5], [-7.8, 0.56, 24.45], [-3.1, 4.84, 7.61], [-3.1, 3.09, 7.42], [-4.65, 2.5, 8.18], [-4.65, 0.6, 8.24], [-4.65, 4.95, 10.09], [-4.65, 3.06, 10.05], [-6.2, 2.49, 10.94], [-6.2, 0.59, 10.94], [-3.1, 4.96, 12.74], [-3.1, 3.07, 12.74], [-4.65, 2.48, 13.63], [-4.65, 0.58, 13.63], [-4.65, 4.96, 15.42], [-4.65, 3.07, 15.42], [-6.2, 2.48, 16.32], [-6.2, 0.58, 16.32], [-3.1, 4.96, 18.11], [-3.1, 3.07, 18.11], [-4.65, 2.48, 19.0], [-4.65, 0.58, 19.0], [-4.66, 4.97, 20.82], [-4.66, 3.06, 20.82], [-6.23, 2.47, 21.72], [-6.23, 0.57, 21.71], [-3.1, 4.96, 23.56], [-3.08, 3.07, 23.51], [-4.67, 2.46, 24.34], [-4.71, 0.6, 24.35], [-0.0, 4.84, 7.61], [-0.0, 3.09, 7.42], [-1.55, 2.5, 8.18], [-1.55, 0.6, 8.24], [-1.55, 4.95, 10.09], [-1.55, 3.06, 10.05], [-3.1, 2.49, 10.94], [-3.1, 0.59, 10.94], [0.0, 4.96, 12.74], [0.0, 3.07, 12.74], [-1.55, 2.48, 13.63], [-1.55, 0.58, 13.63], [-1.55, 4.96, 15.42], [-1.55, 3.07, 15.42], [-3.1, 2.48, 16.32], [-3.1, 0.58, 16.32], [0.0, 4.96, 18.11], [0.0, 3.07, 18.11], [-1.55, 2.48, 19.0], [-1.55, 0.58, 19.0], [-1.56, 4.97, 20.8], [-1.55, 3.07, 20.8], [-3.1, 2.47, 21.71], [-3.1, 0.58, 21.73], [-15.41, 4.98, 23.42], [-15.46, 3.08, 23.5], [-1.52, 2.48, 24.47], [-1.43, 0.58, 24.31], [-12.41, 4.84, 7.61], [-12.41, 3.09, 7.42], [-13.96, 2.5, 8.18], [-13.96, 0.6, 8.24], [-13.96, 4.95, 10.09], [-13.96, 3.06, 10.05], [-0.0, 2.49, 10.94], [-0.0, 0.59, 10.94], [-12.41, 4.96, 12.74], [-12.41, 3.07, 12.74], [-13.96, 2.48, 13.63], [-13.96, 0.58, 13.63], [-13.96, 4.96, 15.42], [-13.96, 3.07, 15.42], [-15.51, 2.48, 16.32], [-15.51, 0.58, 16.32], [-12.41, 4.96, 18.11], [-12.41, 3.07, 18.11], [-13.96, 2.48, 19.0], [-13.96, 0.58, 19.0], [-13.94, 4.97, 20.78], [-13.96, 3.07, 20.78], [-15.5, 2.48, 21.69], [-15.48, 0.59, 21.65], [-12.41, 0.02, 23.51], [-12.4, 3.11, 23.4], [-13.9, 2.51, 24.37], [-13.93, 0.63, 24.4], [-0.13, 2.05, 40.68], [-4.88, 0.45, 40.28], [-3.13, 3.66, 40.27], [-2.38, 1.2, 40.13], [-5.65, 2.9, 40.13], [-1.11, 3.29, 38.75], [-6.89, 0.8, 38.75], [-4.01, 2.05, 38.33], [-4.01, 4.53, 38.11], [-6.28, 3.27, 37.84], [-1.74, 0.83, 37.84], [-5.55, 0.84, 36.66], [-2.46, 3.25, 36.66], [-7.89, 2.05, 36.38], [-7.89, 4.53, 36.38], [-3.13, 0.8, 35.58], [-4.88, 3.3, 35.58], [-2.04, 3.29, 34.35], [-5.97, 0.81, 34.35], [-7.21, 3.27, 34.39], [-0.8, 0.83, 34.39], [-4.0, 4.54, 33.38], [-4.01, 2.05, 33.38], [-0.81, 3.31, 32.37], [-7.21, 0.79, 32.37], [-5.97, 3.3, 32.41], [-2.04, 0.8, 32.41], [-4.92, 0.82, 31.13], [-3.14, 3.29, 31.19], [-0.08, 4.52, 30.39], [-0.08, 2.05, 30.39], [-2.43, 0.79, 30.12], [-5.62, 3.3, 30.08], [-1.67, 3.32, 28.94], [-6.35, 0.81, 28.8], [-4.04, 4.52, 28.61], [-4.02, 2.05, 28.68], [-7.19, 3.31, 27.91], [-0.81, 0.88, 28.09], [-5.11, 0.68, 26.46], [-2.71, 3.34, 26.77], [-2.82, 0.91, 26.78], [-5.13, 3.18, 26.68], [-8.13, 4.73, 26.05], [-7.88, 2.05, 40.68], [-12.64, 0.45, 40.28], [-10.89, 3.66, 40.27], [-10.13, 1.2, 40.13], [-13.4, 2.9, 40.13], [-8.86, 3.29, 38.75], [-14.65, 0.8, 38.75], [-11.76, 2.05, 38.33], [-11.76, 4.53, 38.11], [-14.03, 3.27, 37.84], [-9.49, 0.83, 37.84], [-13.31, 0.84, 36.66], [-10.22, 3.25, 36.66], [-0.13, 2.05, 36.38], [-0.13, 4.53, 36.38], [-10.88, 0.8, 35.58], [-12.64, 3.3, 35.58], [-9.79, 3.29, 34.35], [-13.72, 0.81, 34.35], [-14.97, 3.27, 34.39], [-8.56, 0.83, 34.39], [-11.76, 4.54, 33.38], [-11.76, 2.05, 33.38], [-8.56, 3.31, 32.37], [-14.96, 0.79, 32.37], [-13.72, 3.3, 32.41], [-9.8, 0.8, 32.41], [-12.67, 0.78, 31.17], [-10.89, 3.26, 31.2], [-7.89, 4.56, 30.38], [-7.9, 2.03, 30.4], [-10.28, 0.78, 30.09], [-13.27, 3.28, 30.05], [-9.55, 3.33, 29.05], [-13.96, 0.78, 28.91], [-11.77, 4.51, 28.4], [-11.74, 2.0, 28.42], [-14.68, 3.33, 27.9], [-8.93, 0.94, 28.02], [-13.91, 0.42, 26.45], [-9.92, 3.06, 26.78], [-10.65, 0.49, 26.21], [-12.52, 3.18, 26.45], [-0.9, 4.72, 25.9]], "largest_force_eV_per_A": 0.045}, "run_times": ["structure search with the learned potential PET-MAD and D3 (228 atoms): 476 s on 16 vCPUs (Intel Xeon).", "r²SCAN+rVV10 potentials and edges of a bulk crystal in our DFT code (4 atoms): 4 s on 16 vCPUs (AMD EPYC).", "HSE06 band edges of a bulk crystal in our DFT code (4 atoms): 8 s on 16 vCPUs (Intel Xeon).", "r²SCAN+rVV10 relaxation of a slab in our DFT code, 7 runs (88 to 228 atoms): 115 to 3,485 s each on 16 vCPUs (AMD EPYC, Intel Xeon).", "r²SCAN+rVV10 single point of a slab in our DFT code, 7 runs (88 to 228 atoms): 79 to 425 s each on 16 vCPUs (AMD EPYC, Intel Xeon)."]}